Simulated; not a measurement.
{"material": "Cmcm Nb₂B₃(010) on R-3m B(01-12)", "family": "metals on semiconductors and insulators", "design": {"substrate": "B", "film": "Nb2B3", "fit": 1}, "method": "One abrupt interface between two stoichiometric slabs in vacuum, at 0 K, with the film strained to the substrate. Indices are on the axes of each space group's standard setting. Each crystal was relaxed beforehand in r²SCAN+rVV10 in VASP. The learned potential PET-MAD ranked its faces and endings, and with D3 chose the arrangement, and but for magnetic metals and some other magnets set the film's thinning and inner displacements and each slab's far face, which DFT holds as they are. r²SCAN+rVV10 in our DFT code (PAW, 480 eV, dipole correction) relaxed up to 6 Å on each side of the interface, and the same atoms of each slab alone, for up to three pairs of endings. The values are those of the pair with the highest work of separation less the cost of its two cuts, which is the potential's less what the bare slabs gain in DFT. Band edges are those of the unstrained bulk crystals in HSE06, plus any spin–orbit shift from r²SCAN in VASP, lined up by the atoms' potentials in each slab's middle, and followed to the interface along any field there.", "check_against_measurements": {"summary": "The barriers were compared with published measurements on 249 pairs, whatever face was measured and with a pair's two barriers related by its measured gap, and were 0.45 eV off for electrons and 0.53 for holes (root mean square), with the largest misses on wide gaps. Their differences between two substrates under one metal beat predicting none, though for electrons only narrowly without the gaps of over 5 eV, but those between two metals on one substrate didn't: they were 0.44 eV off against 0.38, though 70% of those measured at 0.2 eV or more had the right sign. The works were compared with those of 62 pairs, mostly from liquid drops on ceramics or glass and then raised by 28% (the median by which the solid metals' calculated surface energies exceed their liquids' measured surface tensions), and were 0.76 J/m² too high on average, most of all on nitrides, SiC and diamond, and their differences were worse than predicting none (1.04 against 0.54 J/m²). The dipole is unchecked. Where two metals' barriers were calculated to differ by 0.65 eV or more, the measured difference was typically a third of that, so a ranking of metals is the calculation's, and may not hold in real contacts. The 25 electron barriers that were calculated at 0.6 eV or less, with 1.5 eV or more for holes, were 0.5 eV too low on average. About a fifth of the library was added after this comparison: most of its magnets, ordered alloys and semimetals, every crystal of over 24 atoms, and those with Pr, Nd or a noble gas. Eleven electron barriers with those metals, seven of them Cr's, were then 0.77 eV off, or 0.43 without Cr on BN, which was 2.2 eV too low. Three more were stopped unfinished.", "properties": {"electron barrier": {"bar": "missed, with an error in a change of substrate of 0.63 eV, against a bar of 0.40 and 1.31 for predicting no change", "least_change_taken_as_resolved": "0.65 eV"}, "hole barrier": {"bar": "missed, with an error in a change of substrate of 0.80 eV, against a bar of 0.40 and 1.71 for predicting no change", "least_change_taken_as_resolved": "0.8 eV"}}, "failed": {"a barrier's change between two metals on one substrate": "an error of 0.44 eV, against a bar of 0.40 and 0.38 for predicting no change", "work of separation": "an error in a change of 1.04 J/m², against a bar of 0.45 and 0.54 for predicting no change"}}, "known_limit": "Against measurements of liquid metals on crystals with a gap, this method's works of separation did worse than predicting no change. They are those of ideal, clean faces, and can be many times the measured ones, above all on diamond, SiC and nitrides. Our DFT code often warns that a k-mesh, which is shifted off Γ, lacks the crystal's symmetry. For 107 bulk crystals with that warning, the HSE06 gaps were within 0.1 eV of VASP's. Its effect on the slabs is untested.", "warnings": ["Nothing tests how far the two crystals would react in time, or whether this interface could be grown. Other faces, endings or oxygen contents can give very different values."], "substrate": {"formula": "B", "space_group": "R-3m", "lattice_lengths_A": [4.896, 4.896, 12.508], "face": "(01-12)", "cells_in_the_ending": 1, "outer_planes_before_relaxing": "B, B₂ at 0.4 Å, B₂ at 1.0 Å, B₂ at 1.6 Å", "hse06_gap_eV": 2.05, "r2scan_rvv10_gap_without_spin_orbit_coupling_eV": 1.59, "spin_orbit_coupling_included": false, "bare_ionisation_energy_eV": 5.42, "bare_electron_affinity_eV": 3.37}, "film": {"formula": "Nb2B3", "space_group": "Cmcm", "lattice_lengths_A": [3.302, 19.476, 3.123], "face": "(010)", "cells_in_the_ending": 1, "outer_planes_before_relaxing": "Nb, B at 0.7 Å, B at 1.7 Å, Nb at 2.6 Å", "on_the_relaxed_bare_face": "each element's outermost atom lies at a depth of 0.0 Å for Nb and 0.7 Å for B", "note": "The lattice lengths are the unstrained crystal's, and the bare levels the strained film's.", "bare_work_function_eV": 4.3}, "fit": "5 cells of Nb₂B₃(010) on 2 of B(01-12), with [201] along [20-2-1], in 49.3 Å² and 220 atoms; the film is strained by −0.4% and −4.0% in the plane and +1.3% along its normal", "values": {"electron_barrier_eV": 1.61, "hole_barrier_eV": 0.44, "work_of_separation_J_per_m2": 4.03, "shortest_distance_across_A": 2.22, "interface_dipole_eV": -0.69}, "standard_errors": {}, "definitions": {"electron_barrier_eV": "The substrate's conduction edge less the Fermi level.", "hole_barrier_eV": "The Fermi level less the substrate's valence edge.", "work_of_separation_J_per_m2": "The energy to part the interface into two relaxed slabs, with the film still strained.", "shortest_distance_across_A": "The shortest distance between an atom of the substrate and one of the film.", "interface_dipole_eV": "How far joining raises the film's levels against the substrate's, from where a common vacuum level puts them."}, "search": ["the learned potential PET-MAD, with D3's dispersion, relaxed 32 placings, and has a work of separation of 4.58 J/m² for this one", "B ends, before relaxing and in one cell of its face, in B, B₂ at 0.4 Å, B₂ at 1.0 Å, B₂ at 1.6 Å", "Nb₂B₃ ends, before relaxing and in one cell of its face, in Nb, B at 0.7 Å, B at 1.7 Å, Nb at 2.6 Å"], "other_endings": [], "bonding": "shortest distance across 2.22 Å (Nb–B, the film's atom first); contacts within 1.17 times their covalent radii and 0.7 Å of both atoms' shortest: Nb–B 26.4 per nm² at 2.22–2.85 Å", "structure": {"cell_A": [[4.896, 5.037, 0.0], [-4.896, 5.037, 0.0], [0.0, 0.0, 50.4]], "symbols": "B B B B B B B B B B B B B B B B B B B B B B B B B B B B B B B B B B B B B B B B B B B B B B B B B B B B B B B B B B B B B B B B B B B B B B B B B B B B B B B B B B B B B B B B B B B B B B B B B B B B B B B B B B B B B B B B B B B B B B B B Nb B B Nb B B Nb B B Nb Nb B B Nb B B Nb B B Nb Nb B B Nb B B Nb B B Nb Nb B B Nb B B Nb B B Nb Nb B B Nb B B Nb B B Nb Nb B B Nb B B Nb B B Nb Nb B B Nb B B Nb B B Nb Nb B B Nb B B Nb B B Nb Nb B B Nb B B Nb B B Nb Nb B B Nb B B Nb B B Nb", "substrate_atoms": 120, "positions_from_the_learned_potential_A": [[-2.45, 7.47, 7.05], [3.26, 3.79, 7.4], [1.64, 3.79, 7.4], [-0.88, 7.37, 7.95], [0.88, 2.33, 7.95], [-2.45, 6.41, 8.39], [2.45, 4.8, 8.51], [0.98, 3.83, 9.0], [-0.98, 8.87, 8.99], [1.58, 2.27, 9.62], [-1.58, 7.31, 9.62], [2.45, 3.78, 10.0], [-0.0, 9.85, 10.38], [0.87, 1.28, 10.77], [-0.87, 6.32, 10.77], [1.44, 4.74, 11.42], [3.45, 4.74, 11.42], [0.0, 3.77, 11.87], [-0.0, 7.14, 12.01], [-1.44, 6.17, 12.45], [-3.45, 6.17, 12.45], [4.03, 4.61, 13.11], [0.87, 4.61, 13.11], [-0.0, 6.14, 13.49], [-2.45, 7.15, 13.9], [3.32, 3.64, 14.27], [1.58, 3.64, 14.27], [-1.0, 7.12, 14.93], [1.0, 2.08, 14.93], [-2.45, 6.15, 15.38], [2.45, 4.49, 15.52], [1.0, 3.52, 15.96], [-1.0, 8.55, 15.96], [1.58, 1.95, 16.62], [-1.58, 6.99, 16.62], [2.45, 3.48, 17.0], [-0.0, 9.53, 17.4], [0.87, 0.98, 17.78], [-0.87, 6.02, 17.78], [1.44, 4.46, 18.44], [3.45, 4.46, 18.44], [0.0, 3.49, 18.89], [-0.0, 6.87, 19.03], [-1.44, 5.9, 19.46], [-3.46, 5.9, 19.46], [4.03, 4.31, 20.12], [0.87, 4.31, 20.11], [-0.0, 5.82, 20.51], [-2.46, 6.84, 20.89], [-1.59, 8.34, 21.24], [1.59, 3.32, 21.24], [-1.03, 6.77, 21.94], [0.99, 1.75, 21.94], [-2.47, 5.84, 22.41], [2.45, 4.2, 22.45], [0.9, 3.26, 22.92], [-0.93, 8.27, 22.93], [1.51, 1.69, 23.67], [-1.63, 6.75, 23.64], [2.44, 3.22, 23.86], [2.45, 7.47, 7.05], [-1.64, 3.79, 7.4], [-3.26, 3.79, 7.4], [-0.88, 2.33, 7.95], [0.88, 7.36, 7.95], [2.45, 6.41, 8.39], [-2.45, 4.8, 8.51], [0.98, 8.87, 9.0], [-0.98, 3.83, 8.99], [1.58, 7.3, 9.62], [-1.58, 2.27, 9.62], [-2.45, 3.78, 10.0], [-0.0, 4.81, 10.38], [0.87, 6.32, 10.77], [-0.87, 1.28, 10.77], [-3.45, 4.74, 11.42], [-1.44, 4.74, 11.42], [0.0, 8.8, 11.87], [-0.0, 2.11, 12.01], [3.45, 6.17, 12.45], [1.44, 6.17, 12.45], [-0.87, 4.61, 13.11], [-4.03, 4.61, 13.11], [-0.0, 1.1, 13.49], [2.45, 7.15, 13.9], [-1.58, 3.64, 14.27], [-3.32, 3.64, 14.27], [-1.0, 2.08, 14.93], [1.0, 7.12, 14.93], [2.45, 6.15, 15.38], [-2.45, 4.49, 15.52], [1.0, 8.55, 15.96], [-1.0, 3.52, 15.96], [1.58, 6.99, 16.62], [-1.58, 1.95, 16.62], [-2.45, 3.48, 17.0], [-0.0, 4.49, 17.4], [0.87, 6.02, 17.78], [-0.87, 0.98, 17.78], [-3.45, 4.46, 18.44], [-1.44, 4.46, 18.44], [0.0, 8.52, 18.89], [-0.0, 1.83, 19.03], [3.46, 5.9, 19.47], [1.44, 5.9, 19.46], [-0.87, 4.32, 20.11], [-4.03, 4.32, 20.11], [0.0, 0.79, 20.51], [2.46, 6.85, 20.88], [-1.58, 3.33, 21.24], [1.58, 8.36, 21.22], [-1.0, 1.76, 21.93], [1.01, 6.79, 21.91], [2.48, 5.84, 22.4], [-2.47, 4.2, 22.47], [0.9, 8.27, 22.88], [-0.92, 3.28, 22.9], [1.6, 6.78, 23.54], [-1.54, 1.74, 23.65], [-2.43, 3.24, 23.87], [-0.9, 2.99, 43.35], [2.04, 7.02, 42.63], [-1.39, 1.48, 41.68], [-2.37, 3.5, 40.75], [-1.39, 1.48, 39.86], [2.04, 7.02, 38.96], [-0.9, 2.99, 38.07], [2.04, 7.02, 37.15], [-1.39, 1.48, 36.18], [-2.37, 3.5, 35.43], [-1.39, 1.48, 33.57], [-2.37, 3.5, 32.82], [-0.9, 2.99, 31.85], [2.04, 7.02, 30.93], [-0.9, 3.0, 30.04], [-2.38, 3.5, 29.14], [-0.43, 4.51, 28.24], [-2.37, 3.53, 27.31], [-0.88, 3.03, 26.44], [-1.96, 5.04, 25.41], [3.01, 5.0, 43.35], [1.06, 4.0, 42.63], [2.52, 3.49, 41.68], [1.55, 5.51, 40.75], [2.52, 3.5, 39.86], [1.06, 4.0, 38.96], [3.02, 5.01, 38.07], [1.06, 4.0, 37.15], [2.52, 3.5, 36.18], [1.55, 5.51, 35.43], [2.52, 3.5, 33.57], [1.55, 5.51, 32.82], [3.01, 5.01, 31.85], [1.06, 4.0, 30.93], [3.01, 5.0, 30.04], [1.54, 5.5, 29.14], [-1.39, 1.48, 28.25], [1.53, 5.47, 27.33], [3.01, 4.97, 26.45], [2.09, 7.0, 25.67], [-2.86, 7.02, 43.35], [0.08, 0.97, 42.63], [-3.35, 5.51, 41.68], [0.57, 2.49, 40.75], [-3.35, 5.51, 39.86], [0.08, 0.98, 38.96], [-2.86, 7.02, 38.07], [0.08, 0.98, 37.15], [-3.35, 5.51, 36.18], [0.57, 2.49, 35.43], [-3.35, 5.51, 33.57], [0.57, 2.49, 32.82], [-2.86, 7.02, 31.85], [0.08, 0.98, 30.93], [-2.86, 7.02, 30.04], [0.57, 2.49, 29.14], [2.53, 3.48, 28.24], [0.57, 2.5, 27.31], [-2.86, 7.02, 26.45], [1.07, 3.99, 25.53], [-3.84, 4.0, 43.35], [-0.9, 8.03, 42.63], [0.57, 7.52, 41.68], [-0.41, 9.54, 40.75], [0.57, 7.53, 39.86], [-0.9, 8.03, 38.96], [-3.84, 4.0, 38.07], [-0.9, 8.03, 37.15], [0.57, 7.53, 36.18], [-0.41, 9.54, 35.43], [0.57, 7.53, 33.57], [-0.41, 9.54, 32.82], [-3.84, 4.0, 31.85], [-0.9, 8.03, 30.93], [-3.84, 4.0, 30.04], [-0.41, 9.54, 29.13], [-3.35, 5.52, 28.23], [-0.41, 9.55, 27.31], [-3.85, 4.02, 26.41], [0.04, 1.02, 25.54], [0.08, 6.01, 43.35], [-1.88, 5.0, 42.63], [-0.41, 4.5, 41.68], [-1.39, 6.52, 40.75], [-0.41, 4.5, 39.86], [-1.88, 5.01, 38.96], [0.08, 6.02, 38.07], [-1.88, 5.01, 37.15], [-0.41, 4.5, 36.18], [-1.39, 6.52, 35.43], [-0.41, 4.5, 33.57], [-1.39, 6.52, 32.82], [0.08, 6.02, 31.85], [-1.88, 5.01, 30.93], [0.08, 6.01, 30.04], [-1.39, 6.52, 29.14], [0.56, 7.53, 28.24], [-1.39, 6.5, 27.3], [0.06, 5.98, 26.43], [-0.9, 7.98, 25.53]], "relaxed_positions_A": [[-2.45, 7.47, 7.05], [3.26, 3.79, 7.4], [1.64, 3.79, 7.4], [-0.88, 7.37, 7.95], [0.88, 2.33, 7.95], [-2.45, 6.41, 8.39], [2.45, 4.8, 8.51], [0.98, 3.83, 9.0], [-0.98, 8.87, 8.99], [1.58, 2.27, 9.62], [-1.58, 7.31, 9.62], [2.45, 3.78, 10.0], [-0.0, 9.85, 10.38], [0.87, 1.28, 10.77], [-0.87, 6.32, 10.77], [1.44, 4.74, 11.42], [3.45, 4.74, 11.42], [0.0, 3.77, 11.87], [0.0, 7.14, 12.01], [-1.44, 6.17, 12.45], [-3.45, 6.17, 12.45], [4.03, 4.61, 13.11], [0.87, 4.61, 13.11], [0.0, 6.14, 13.49], [-2.45, 7.15, 13.9], [3.32, 3.64, 14.27], [1.58, 3.64, 14.27], [-1.0, 7.12, 14.93], [1.0, 2.08, 14.93], [-2.45, 6.15, 15.38], [2.45, 4.49, 15.52], [1.0, 3.52, 15.96], [-1.0, 8.55, 15.96], [1.58, 1.95, 16.62], [-1.58, 6.99, 16.62], [2.45, 3.48, 17.0], [0.0, 9.53, 17.4], [0.87, 0.98, 17.78], [-0.87, 6.02, 17.78], [1.44, 4.46, 18.44], [3.45, 4.46, 18.44], [0.0, 3.49, 18.89], [0.0, 6.87, 19.03], [-1.44, 5.9, 19.48], [-3.45, 5.9, 19.48], [4.03, 4.33, 20.13], [0.87, 4.33, 20.13], [0.0, 5.86, 20.51], [-2.46, 6.87, 20.93], [-1.58, 8.38, 21.27], [1.59, 3.36, 21.28], [-1.02, 6.82, 21.97], [0.99, 1.8, 21.97], [-2.48, 5.87, 22.44], [2.47, 4.24, 22.5], [0.92, 3.3, 22.96], [-0.93, 8.31, 22.96], [1.5, 1.72, 23.7], [-1.63, 6.79, 23.67], [2.43, 3.26, 23.91], [2.45, 7.47, 7.05], [-1.64, 3.79, 7.4], [-3.26, 3.79, 7.4], [-0.88, 2.33, 7.95], [0.88, 7.36, 7.95], [2.45, 6.41, 8.39], [-2.45, 4.8, 8.51], [0.98, 8.87, 9.0], [-0.98, 3.83, 8.99], [1.58, 7.3, 9.62], [-1.58, 2.27, 9.62], [-2.45, 3.78, 10.0], [-0.0, 4.81, 10.38], [0.87, 6.32, 10.77], [-0.87, 1.28, 10.77], [-3.45, 4.74, 11.42], [-1.44, 4.74, 11.42], [0.0, 8.8, 11.87], [0.0, 2.11, 12.01], [3.45, 6.17, 12.45], [1.44, 6.17, 12.45], [-0.87, 4.61, 13.11], [-4.03, 4.61, 13.11], [0.0, 1.1, 13.49], [2.45, 7.15, 13.9], [-1.58, 3.64, 14.27], [-3.32, 3.64, 14.27], [-1.0, 2.08, 14.93], [1.0, 7.12, 14.93], [2.45, 6.15, 15.38], [-2.45, 4.49, 15.52], [1.0, 8.55, 15.96], [-1.0, 3.52, 15.96], [1.58, 6.99, 16.62], [-1.58, 1.95, 16.62], [-2.45, 3.48, 17.0], [0.0, 4.49, 17.4], [0.87, 6.02, 17.78], [-0.87, 0.98, 17.78], [-3.45, 4.46, 18.44], [-1.44, 4.46, 18.44], [0.0, 8.52, 18.89], [0.0, 1.83, 19.03], [3.45, 5.89, 19.48], [1.44, 5.89, 19.47], [-0.87, 4.34, 20.13], [-4.02, 4.33, 20.12], [0.0, 0.82, 20.51], [2.47, 6.87, 20.92], [-1.58, 3.37, 21.28], [1.58, 8.39, 21.25], [-0.99, 1.8, 21.96], [1.01, 6.83, 21.92], [2.48, 5.88, 22.41], [-2.48, 4.23, 22.5], [0.92, 8.3, 22.92], [-0.92, 3.3, 22.95], [1.59, 6.79, 23.57], [-1.52, 1.76, 23.67], [-2.43, 3.28, 23.91], [-0.91, 3.0, 43.44], [2.03, 7.03, 42.72], [-1.4, 1.49, 41.77], [-2.38, 3.5, 40.85], [-1.4, 1.49, 39.96], [2.03, 7.03, 39.05], [-0.91, 3.0, 38.16], [2.03, 7.03, 37.25], [-1.4, 1.49, 36.28], [-2.38, 3.5, 35.53], [-1.4, 1.49, 33.66], [-2.38, 3.5, 32.91], [-0.91, 3.0, 31.95], [2.03, 7.03, 31.03], [-0.91, 3.0, 30.13], [-2.38, 3.51, 29.21], [-0.42, 4.51, 28.31], [-2.38, 3.54, 27.37], [-0.89, 3.05, 26.48], [-1.96, 5.06, 25.48], [3.01, 5.01, 43.44], [1.05, 4.0, 42.72], [2.52, 3.5, 41.77], [1.54, 5.52, 40.85], [2.52, 3.5, 39.96], [1.05, 4.01, 39.05], [3.01, 5.02, 38.16], [1.05, 4.01, 37.25], [2.52, 3.5, 36.28], [1.54, 5.52, 35.53], [2.52, 3.5, 33.66], [1.54, 5.52, 32.91], [3.01, 5.02, 31.95], [1.05, 4.01, 31.03], [3.01, 5.02, 30.13], [1.54, 5.52, 29.22], [-1.4, 1.49, 28.31], [1.52, 5.49, 27.4], [3.0, 4.99, 26.49], [2.07, 7.01, 25.73], [-2.87, 7.03, 43.44], [0.07, 0.98, 42.72], [-3.36, 5.52, 41.77], [0.56, 2.5, 40.85], [-3.36, 5.52, 39.96], [0.07, 0.99, 39.05], [-2.87, 7.03, 38.16], [0.07, 0.99, 37.25], [-3.36, 5.52, 36.28], [0.56, 2.5, 35.53], [-3.36, 5.52, 33.66], [0.56, 2.5, 32.91], [-2.87, 7.03, 31.95], [0.07, 0.99, 31.03], [-2.87, 7.03, 30.12], [0.56, 2.5, 29.2], [2.52, 3.5, 28.29], [0.56, 2.5, 27.35], [-2.87, 7.03, 26.5], [1.07, 4.01, 25.59], [-3.85, 4.0, 43.44], [-0.91, 8.03, 42.72], [0.56, 7.53, 41.77], [-0.42, 9.55, 40.85], [0.56, 7.53, 39.96], [-0.91, 8.04, 39.05], [-3.85, 4.01, 38.16], [-0.91, 8.04, 37.25], [0.56, 7.53, 36.28], [-0.42, 9.55, 35.53], [0.56, 7.53, 33.66], [-0.42, 9.55, 32.91], [-3.85, 4.01, 31.95], [-0.91, 8.04, 31.03], [-3.85, 4.01, 30.13], [-0.42, 9.55, 29.21], [-3.35, 5.52, 28.3], [-0.42, 9.56, 27.36], [-3.87, 4.02, 26.46], [0.03, 1.03, 25.6], [0.07, 6.02, 43.44], [-1.89, 5.01, 42.72], [-0.42, 4.51, 41.77], [-1.4, 6.53, 40.85], [-0.42, 4.51, 39.96], [-1.89, 5.02, 39.05], [0.07, 6.02, 38.16], [-1.89, 5.02, 37.25], [-0.42, 4.51, 36.28], [-1.4, 6.53, 35.53], [-0.42, 4.51, 33.66], [-1.4, 6.53, 32.91], [0.07, 6.02, 31.95], [-1.89, 5.02, 31.03], [0.07, 6.02, 30.13], [-1.4, 6.53, 29.2], [0.55, 7.54, 28.32], [-1.4, 6.52, 27.35], [0.06, 6.0, 26.47], [-0.9, 7.99, 25.6]], "largest_force_eV_per_A": 0.069}, "run_times": ["structure search with the learned potential PET-MAD and D3 (220 atoms): 506 s on 16 vCPUs (AMD EPYC).", "r²SCAN+rVV10 potentials and edges of a bulk crystal in our DFT code (12 atoms): 4 s on 16 vCPUs (AMD EPYC).", "HSE06 band edges of a bulk crystal in our DFT code (12 atoms): 7 s on 16 vCPUs (Intel Xeon).", "r²SCAN+rVV10 relaxation of a slab in our DFT code, 2 runs (120 to 220 atoms): 51 to 171 s each on 16 vCPUs (AMD EPYC, Intel Xeon).", "r²SCAN+rVV10 single point of a slab in our DFT code (220 atoms): 339 s on 60 vCPUs (Intel Xeon).", "r²SCAN+rVV10 single point of a slab in our DFT code (120 atoms): 100 s on 16 vCPUs (AMD EPYC).", "r²SCAN+rVV10 relaxation of a slab in our DFT code (100 atoms): 186 s on 16 vCPUs (AMD EPYC).", "r²SCAN+rVV10 single point of a slab in our DFT code (100 atoms): 533 s on 16 vCPUs (Intel Xeon)."]}